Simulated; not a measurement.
{"reaction": "MoOCl3 + SiHCl3 → MoO(SiCl3)Cl2 + HCl", "what": "Silylation in the gas: the SiCl3 of SiHCl3 takes the place of Cl on Mo, and that leaves with its H.", "about": "One reaction of two uncharged molecules in the gas. The first is a precursor for atomic layer or chemical vapour deposition, a fragment of one or the product of its earlier exchanges, and the other a co-reactant, etchant, by-product or radical that it may meet. Such reactions run where doses overlap, and are only analogues of those on a surface. The reaction was listed by rule, so the same pair may react faster in another way, and its molecules may never have been made. Each is taken as a monomer, though some, such as BH3 and many of Al's, dimerise. Formulas show which atoms are joined, and no multiple bonds.", "method": {"program": "PySCF 2.15.1, in Gaussian basis sets with density fitting. Elements beyond Kr have scalar-relativistic core potentials, and lighter ones no relativity.", "search": "The learned potential OrbMol-v2 searched each molecule's shapes, conformers and spins. It sought the path from random guesses with the bonds half made, and by drawing the free molecules together, and followed each saddle down on both sides. Isomers of one complex are taken to interconvert freely.", "structures": "The lowest few forms of each molecule and the lowest path's saddles were relaxed in ωB97X-D3(BJ), in def2-TZVP with def2-SVP on C and H. So were that path's intermediates, and the reactants' complex and the deepest one where the potential binds them by over 34 kJ/mol, in one whole spin. That functional also gave the harmonic vibrations (by finite differences), the dipoles, the Mayer bond orders and the Hirshfeld charges, whose free atoms are spherical, spin-restricted Hartree–Fock ones.", "energies": "Single points on those structures in def2-TZVPD, with no counterpoise correction. ωB97M-V is the main method, and each molecule has the spin that is lowest in it. Open shells are unrestricted, and so is a singlet saddle, pair's complex or molecule with a partly filled d shell, where ωB97X-D3(BJ) finds that lower. Those states were tested for stability only in that functional, from which the others start. The d⁰ molecules of Cr, Ru and Os were tested too, unless a doubt says otherwise, but are taken as open shells only where all four functionals prefer that by 8 kJ/mol or more, since exact exchange favours it. Other singlet molecules are restricted and untested. r²SCAN has no exact exchange, and usually puts barriers too low. Spin–orbit coupling is left out, but for the levels of free O, OH and halogen atoms, which are from separate first-order PBE0 runs in our DFT code.", "CCSD(T)": "On restricted Hartree–Fock orbitals with a frozen core, in def2-TZVPP, plus MP2's change on going to def2-QZVPP. It isn't extrapolated to a complete basis. Transition metals' outer s and p shells, and the d shells of Ga to Br and In to I, are correlated in these valence bases with no counterpoise correction, which overbinds their saddles and complexes (by up to 26 kJ/mol, or 39%, in a few tests in MP2).", "thermal_terms": "Ideal gases at 1 bar, of rigid rotors with unscaled harmonic vibrations, each in one conformer. The entropy of modes under about 100 cm⁻¹ is damped by Grimme's formula. All the methods share these terms.", "rates": "Transition-state theory from the free reactants over each saddle, with Eckart's tunnelling. That is in series with their meeting, as hard spheres 5 Å across, and with the products' parting, by detailed balance with such a meeting (or for a single product, with its falling apart at kT/h). They're forward rates, in the limit of high pressure, with any complex in a steady state. An error of 10 kJ/mol changes one eightfold at 300 °C. The shared entropies' error can be tenfold too, and isn't in the spread."}, "known_errors": ["Against measurements on small molecules, ωB97M-V missed three of our five marks. Its reaction enthalpies are off by 7 kJ/mol on average (8%) in 27 cases with no transition metal, which passed, and by 20 (24%) in 14 with one, which missed. Its 16 rates of abstraction are off threefold on average, which passed. Its 12 other rates are off twentyfold, and their changes between like cases by 106%, which missed. The worst are its only two of transition metals: Ti(NMe2)4 with NH3 is ten million times too slow, for no known reason, and Fe(CO)4 with H2, which changes spin, 20,000 times too fast. Its 20 activation energies are off by 7 kJ/mol (42%), which missed. In that order CCSD(T), which lacks that Ti case, is off by 6%, 16%, elevenfold, eightfold and 21%. Four more cases have no calculated rate. Nearly all the rates are of silanes and germanes, and none is of Mo, W, Ru, Rh or Ir, nor of an exchange between centres, a silylation, an addition to an oxo or a transfer of O.", "In 47 random cases with a rate, most of them small, a separate search from other random starts gave one over ten times higher in 1 (2%), by 300,000 times, and over ten times lower in 2.", "DFT refines only the potential's lowest saddle for a stage, unless that fails. "], "molecules": {"MoOCl3": {"spin": "doublet", "reacting_bonds": ["Mo–Cl 2.24 Å, order 1.09"], "charges_e": ["Mo +0.76"], "dipole_D": 0.93, "symmetry_number": 1}, "SiHCl3": {"spin": "singlet", "reacting_bonds": ["H–Si 1.47 Å, order 0.94"], "dipole_D": 0.83, "symmetry_number": 3}, "MoO(SiCl3)Cl2": {"spin": "doublet", "reacting_bonds": ["Mo–Si 2.47 Å, order 0.96"], "charges_e": ["Mo +0.63"], "dipole_D": 1.23, "symmetry_number": 1}, "HCl": {"spin": "singlet", "reacting_bonds": ["H–Cl 1.28 Å, order 0.99"], "dipole_D": 1.26, "symmetry_number": 1}}, "reaction_enthalpy_at_298_K_kJ_mol": {"ωB97M-V": 55.0, "PW6B95-D3(BJ)": 57.5, "PBE0-D3(BJ)": 52.3, "r²SCAN-D4": 68.0, "CCSD(T)": 54.8, "range": "15.7 kJ/mol, 27% of their mean size", "signs": "agree"}, "of_which_zero_point_kJ_mol": -5.7, "reaction_entropy_at_298_K_J_mol_K": -27.9, "ωB97M-V_reaction_free_energy_at_1_bar_kJ_mol": {"100 °C": 66.2, "200 °C": 70.1, "300 °C": 73.9, "400 °C": 77.7}, "paths": [{"whole_spin": "doublet", "tries": 192, "path": "The lowest found. A lower one may exist.", "stages": [{"saddle_between": "the reactants' complex and the products' complex, by descents in DFT", "imaginary_mode_cm-1": "723i", "enthalpy_over_the_free_reactants_at_298_K_kJ_mol": {"ωB97M-V": 124.4, "PW6B95-D3(BJ)": 115.0, "PBE0-D3(BJ)": 100.2, "r²SCAN-D4": 108.7, "range": "24.2 kJ/mol, 22% of their mean size", "signs": "agree"}, "of_which_zero_point_kJ_mol": -5.7, "entropy_at_298_K_J_mol_K": -180.5, "parting": ["Mo–Cl 2.46 Å, order 0.65", "H–Si 1.95 Å, order 0.17"], "forming": ["Mo–Si 2.68 Å, order 0.70", "H–Cl 1.48 Å, order 0.50"], "other_bonds_between_the_two": ["Mo–H 1.94 Å, order 0.21"], "charge_on_the_first_reactants_atoms_e": -0.01, "spin_on_them": 0.98, "structure_Å": "Mo 0.00 0.00 0.00; Cl -0.84 -0.02 2.13; Cl 1.82 -1.22 0.60; Cl -2.33 -0.18 -0.78; O 0.53 1.47 -0.47; Cl 2.36 -0.80 -2.74; Si 0.52 -1.44 -2.19; H -1.10 -0.65 -1.46; Cl -0.68 -1.21 -3.83; Cl 0.49 -3.42 -1.73"}]}], "rates": {"°C": [100, 200, 300, 400], "log10_rate_constant_cm3_per_molecule_and_s": {"ωB97M-V": [-33.2, -29.4, -26.9, -25.1], "PW6B95-D3(BJ)": [-31.9, -28.4, -26.1, -24.4], "PBE0-D3(BJ)": [-29.8, -26.7, -24.7, -23.2], "r²SCAN-D4": [-31.0, -27.7, -25.5, -23.9], "range": [3.4, 2.7, 2.2, 1.9]}, "ωB97M-V_log10_chance_per_collision": [-23.6, -19.8, -17.4, -15.6], "ωB97M-V_limited_at_300_°C_by": "a saddle", "ωB97M-V_tunnelling_factor_at_the_highest_saddle": [1.4, 1.2, 1.2, 1.1]}, "run_times": ["search over shapes, conformers and spins, with the learned potential OrbMol-v2, 4 runs (2 to 8 atoms): 10 to 19 s each on 4 vCPUs (AMD EPYC).", "ωB97X-D3(BJ) relaxations and vibrations, and single points in four functionals, in PySCF, 2 runs (5 to 8 atoms): 859 to 4,095 s each on 16 vCPUs (AMD EPYC, Intel Xeon).", "ωB97X-D3(BJ) relaxations and vibrations, and single points in four functionals, in PySCF (5 atoms): 83 s on 8 vCPUs (Intel Xeon).", "ωB97X-D3(BJ) relaxations and vibrations, and single points in four functionals, in PySCF (2 atoms): 8 s on 4 vCPUs (AMD EPYC).", "search for a reaction's path, with the learned potential OrbMol-v2, 2 runs (10 atoms): 204 to 299 s each on 16 vCPUs (AMD EPYC).", "ωB97X-D3(BJ) saddle search and vibrations, and single points in four functionals, in PySCF (10 atoms): 3,532 s on 16 vCPUs (AMD EPYC).", "CCSD(T) in a triple-zeta basis, and MP2 in that and a quadruple-zeta one, in PySCF (5 atoms): 1,049 s on 16 vCPUs (AMD EPYC).", "CCSD(T) in a triple-zeta basis, and MP2 in that and a quadruple-zeta one, in PySCF, 2 runs (2 to 5 atoms): 4 to 143 s each on 4 vCPUs (AMD EPYC).", "CCSD(T) in a triple-zeta basis, and MP2 in that and a quadruple-zeta one, in PySCF (8 atoms): 8,628 s on 32 vCPUs (AMD EPYC)."]}